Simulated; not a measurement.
{"material": "P6₃/mmc SrIn₂P₂(10-10) on Fm-3m GeTe(110)", "family": "junctions of semiconductors and insulators", "design": {"substrate": "GeTe Fm-3m", "film": "SrIn2P2", "fit": 1}, "method": "One abrupt interface between two stoichiometric slabs in vacuum, at 0 K, with the film strained to the substrate. Indices are on the axes of each space group's standard setting. Each crystal was relaxed beforehand in r²SCAN+rVV10 in VASP. The learned potential PET-MAD ranked its faces and endings, and with D3 chose the arrangement, and but for magnetic metals and some other magnets set the film's thinning and inner displacements and each slab's far face, which DFT holds as they are. r²SCAN+rVV10 in our DFT code (PAW, 480 eV, dipole correction) relaxed up to 6 Å on each side of the interface, and the same atoms of each slab alone, for up to three pairs of endings. The values are those of the pair with the highest work of separation less the cost of its two cuts, which is the potential's less what the bare slabs gain in DFT. Band edges are those of the unstrained bulk crystals in HSE06, plus any spin–orbit shift from r²SCAN in VASP, lined up by the atoms' potentials in each slab's middle, and followed to the interface along any field there.", "check_against_measurements": {"summary": "The valence offsets were compared with published measurements on 103 pairs, whatever face was measured, and the conduction offsets on 40, many of them derived from measured gaps. They were 0.91 and 0.93 eV off (root mean square). Half of the valence offsets were within 0.38 eV, but 19 missed by over 1 eV, and the worst by 3.9 eV. Sorted afterwards, those with a face that is said to be made neutral by a partly filled plane, or with a warning of a field, did no better than predicting no change, and those with a gap of over 6 eV were about 1.2 eV off. The work and the dipole are unchecked. About a fifth of the library was added after this comparison: most of its magnets, ordered alloys and semimetals, every crystal of over 24 atoms, and those with Pr, Nd or a noble gas.", "properties": {"valence offset": {"bar": "missed, with a mean error in a change of 0.92 eV, against a bar of 0.35 and 1.76 for predicting no change", "least_change_taken_as_resolved": "0.95 eV"}, "conduction offset": {"bar": "missed, with a mean error in a change of 0.70 eV, against a bar of 0.35 and 1.42 for predicting no change", "least_change_taken_as_resolved": "0.95 eV"}}}, "known_limit": "Our DFT code often warns that a k-mesh, which is shifted off Γ, lacks the crystal's symmetry. For 107 bulk crystals with that warning, the HSE06 gaps were within 0.1 eV of VASP's. Its effect on the slabs is untested.", "warnings": ["Spin–orbit coupling may close or invert GeTe's gap, which these edges don't allow for, so they may be out by a few tenths of an eV.", "Nothing tests how far the two crystals would react in time, or whether this interface could be grown. Other faces, endings or oxygen contents can give very different values."], "caution": "Some of these results are doubtful; see the notes after them.", "substrate": {"formula": "GeTe", "space_group": "Fm-3m", "lattice_lengths_A": [5.945, 5.945, 5.945], "face": "(110)", "cells_in_the_ending": 1, "outer_planes_before_relaxing": "GeTe, GeTe at 2.1 Å", "on_the_relaxed_bare_face": "each element's outermost atom lies at a depth of 0.0 Å for Te and 0.3 Å for Ge", "hse06_gap_eV": 0.28, "r2scan_rvv10_gap_without_spin_orbit_coupling_eV": 0.12, "spin_orbit_coupling_included": true, "bare_ionisation_energy_eV": 4.57, "bare_electron_affinity_eV": 4.29}, "film": {"formula": "SrIn2P2", "space_group": "P6_3/mmc", "lattice_lengths_A": [4.108, 4.108, 17.88], "face": "(10-10)", "cells_in_the_ending": 1, "outer_planes_before_relaxing": "In₂, P₂ at 1.2 Å, Sr₂ at 2.4 Å", "on_the_relaxed_bare_face": "each element's outermost atom lies at a depth of 0.0 Å for In, 0.5 Å for P and 1.7 Å for Sr", "note": "The lattice lengths are the unstrained crystal's, and the bare levels the strained film's.", "hse06_gap_eV": 1.0, "r2scan_rvv10_gap_without_spin_orbit_coupling_eV": 0.78, "spin_orbit_coupling_included": true, "bare_ionisation_energy_eV": 3.2, "bare_electron_affinity_eV": 2.2}, "fit": "1 cell of SrIn₂P₂(10-10) on 3 of GeTe(110), with [1-210] along [1-10], in 75.0 Å² and 136 atoms; the film is strained by +2.3% and −0.3% in the plane and −0.7% along its normal", "values": {"valence_offset_eV": 0.66, "conduction_offset_eV": 1.38, "work_of_separation_J_per_m2": 0.44, "shortest_distance_across_A": 2.82, "interface_dipole_eV": -0.71, "alignment": "a broken gap (type III), with the lower conduction edge in GeTe and the higher valence edge in SrIn₂P₂"}, "standard_errors": {"valence_offset_eV": 0.2, "conduction_offset_eV": 0.2, "interface_dipole_eV": 0.2}, "definitions": {"valence_offset_eV": "The film's valence edge less the substrate's.", "conduction_offset_eV": "The film's conduction edge less the substrate's.", "work_of_separation_J_per_m2": "The energy to part the interface into two relaxed slabs, with the film still strained.", "shortest_distance_across_A": "The shortest distance between an atom of the substrate and one of the film.", "interface_dipole_eV": "How far joining raises the film's levels against the substrate's, from where a common vacuum level puts them.", "standard_errors": "Rough allowances for tied endings, a field in a slab, charge in r²SCAN's bands or a semimetal's gap on the k-mesh. They aren't statistical, and leave out the method's own error."}, "search": ["the learned potential PET-MAD, with D3's dispersion, relaxed 32 placings, and has a work of separation of 0.53 J/m² for this one", "GeTe ends, before relaxing and in one cell of its face, in GeTe, GeTe at 2.1 Å", "SrIn₂P₂ ends, before relaxing and in one cell of its face, in In₂, P₂ at 1.2 Å, Sr₂ at 2.4 Å"], "other_endings": [], "bonding": "shortest distance across 2.82 Å (In–Ge, the film's atom first); contacts within 1.17 times their covalent radii and 0.7 Å of both atoms' shortest: In–Ge 1.3 per nm² at 2.82 Å, In–Te 1.3 per nm² at 2.93 Å, Sr–Te 1.3 per nm² at 3.69 Å", "structure": {"cell_A": [[4.204, 0.0, 0.0], [0.0, 17.834, 0.0], [0.0, 0.0, 61.44]], "symbols": "Ge Te Ge Te Ge Te Ge Te Ge Te Ge Te Ge Te Ge Te Ge Te Ge Te Ge Te Ge Te Ge Te Ge Te Ge Te Ge Te Ge Te Ge Te Ge Te Ge Te Ge Te Ge Te Ge Te Ge Te Ge Te Ge Te Ge Te Ge Te Ge Te Ge Te Ge Te Ge Te Ge Te In In P P Sr Sr In In P P In In P P Sr Sr In In P P In In P P Sr Sr In In P P In In P P Sr Sr In In P P In In P P Sr Sr In In P P In In P P Sr Sr In In P P In In P P Sr Sr P P In In", "substrate_atoms": 66, "positions_from_the_learned_potential_A": [[0.0, 0.17, 6.96], [0.0, 2.89, 6.67], [2.11, 3.04, 8.55], [2.1, 17.77, 8.8], [0.0, 0.19, 11.08], [4.2, 2.92, 11.0], [2.1, 2.97, 13.03], [2.1, 0.0, 13.03], [0.0, 0.0, 15.13], [0.0, 2.97, 15.13], [2.1, 2.97, 17.24], [2.1, 0.0, 17.24], [0.0, 0.0, 19.34], [0.0, 2.97, 19.34], [2.1, 2.97, 21.44], [2.1, 0.0, 21.44], [4.2, 17.66, 23.4], [4.2, 3.06, 23.56], [2.1, 2.93, 25.89], [2.1, 0.1, 25.85], [4.2, 17.74, 27.69], [4.2, 3.12, 27.85], [0.0, 6.12, 6.96], [0.0, 8.83, 6.67], [2.11, 8.98, 8.55], [2.1, 5.88, 8.8], [0.0, 6.14, 11.08], [4.2, 8.86, 11.0], [2.1, 8.92, 13.03], [2.1, 5.94, 13.03], [0.0, 5.94, 15.13], [0.0, 8.92, 15.13], [2.1, 8.92, 17.24], [2.1, 5.94, 17.24], [0.0, 5.94, 19.34], [0.0, 8.92, 19.34], [2.1, 8.92, 21.44], [2.1, 5.94, 21.44], [4.2, 5.77, 23.38], [4.2, 9.01, 23.44], [2.1, 8.94, 25.55], [2.1, 6.07, 25.73], [4.2, 5.78, 27.5], [0.0, 9.1, 27.39], [0.0, 12.06, 6.96], [0.0, 14.77, 6.67], [2.11, 14.93, 8.55], [2.1, 11.82, 8.8], [0.0, 12.08, 11.08], [4.2, 14.81, 11.0], [2.1, 14.86, 13.03], [2.1, 11.89, 13.03], [0.0, 11.89, 15.13], [0.0, 14.86, 15.13], [2.1, 14.86, 17.24], [2.1, 11.89, 17.24], [0.0, 11.89, 19.34], [0.0, 14.86, 19.34], [2.1, 14.86, 21.44], [2.1, 11.89, 21.44], [4.2, 11.78, 23.37], [0.0, 14.93, 23.57], [2.11, 14.86, 25.98], [2.1, 12.04, 25.7], [4.2, 11.79, 27.52], [4.2, 15.01, 27.94], [4.19, 15.52, 54.76], [4.2, 0.46, 54.77], [2.1, 1.75, 54.15], [2.09, 14.23, 54.14], [4.2, 12.23, 52.93], [4.2, 3.74, 52.93], [2.09, 15.5, 51.71], [2.1, 0.48, 51.72], [2.09, 5.46, 51.81], [2.1, 10.51, 51.82], [4.2, 9.37, 50.71], [4.19, 6.6, 50.71], [4.2, 1.59, 50.61], [4.2, 14.38, 50.61], [2.09, 12.36, 49.44], [2.09, 3.6, 49.43], [4.19, 15.52, 48.23], [4.2, 0.44, 48.23], [4.19, 5.46, 48.26], [4.2, 10.51, 48.26], [2.1, 9.36, 47.1], [2.09, 6.6, 47.09], [2.1, 1.59, 47.07], [2.09, 14.37, 47.06], [4.2, 12.44, 45.9], [4.2, 3.52, 45.9], [2.09, 15.52, 44.7], [2.1, 0.44, 44.7], [2.09, 5.46, 44.73], [2.1, 10.51, 44.73], [0.0, 9.36, 43.56], [4.19, 6.6, 43.56], [4.2, 1.59, 43.53], [4.2, 14.37, 43.53], [2.1, 12.44, 42.36], [2.1, 3.52, 42.36], [4.19, 15.52, 41.16], [4.2, 0.44, 41.17], [4.19, 5.46, 41.19], [4.2, 10.51, 41.19], [2.1, 9.36, 40.03], [2.09, 6.6, 40.03], [2.1, 1.59, 40.0], [2.09, 14.37, 40.0], [4.2, 12.44, 38.83], [4.2, 3.52, 38.83], [2.09, 15.52, 37.63], [2.1, 0.44, 37.63], [2.09, 5.46, 37.66], [2.1, 10.51, 37.66], [0.0, 9.36, 36.5], [4.19, 6.6, 36.49], [4.2, 1.59, 36.47], [4.2, 14.37, 36.46], [2.09, 12.52, 35.2], [2.1, 3.45, 35.21], [4.19, 15.5, 33.99], [4.2, 0.45, 34.01], [4.2, 5.45, 34.17], [4.2, 10.53, 34.18], [2.09, 9.42, 33.13], [2.09, 6.6, 33.12], [2.1, 1.52, 32.89], [2.09, 14.42, 32.86], [4.19, 12.97, 31.32], [4.2, 3.06, 31.46], [2.1, 5.27, 30.85], [2.09, 10.69, 30.8], [4.2, 9.3, 30.3], [4.2, 6.55, 30.17]], "relaxed_positions_A": [[0.0, 0.17, 6.96], [0.0, 2.89, 6.67], [2.11, 3.04, 8.55], [2.1, 17.77, 8.8], [0.0, 0.19, 11.08], [4.2, 2.92, 11.0], [2.1, 2.97, 13.03], [2.1, 0.0, 13.03], [0.0, 0.0, 15.13], [0.0, 2.97, 15.13], [2.1, 2.97, 17.24], [2.1, 0.0, 17.24], [0.0, 0.0, 19.34], [0.0, 2.97, 19.34], [2.1, 2.97, 21.44], [2.1, 0.0, 21.44], [4.2, 17.64, 23.4], [4.2, 3.0, 23.57], [2.1, 2.89, 25.9], [2.1, 0.06, 25.8], [4.2, 17.65, 27.66], [4.2, 3.05, 27.86], [0.0, 6.12, 6.96], [0.0, 8.83, 6.67], [2.11, 8.98, 8.55], [2.1, 5.88, 8.8], [0.0, 6.14, 11.08], [4.2, 8.86, 11.0], [2.1, 8.92, 13.03], [2.1, 5.94, 13.03], [0.0, 5.94, 15.13], [0.0, 8.92, 15.13], [2.1, 8.92, 17.24], [2.1, 5.94, 17.24], [0.0, 5.94, 19.34], [0.0, 8.92, 19.34], [2.1, 8.92, 21.44], [2.1, 5.94, 21.44], [4.2, 5.72, 23.39], [4.2, 8.98, 23.43], [2.1, 8.88, 25.55], [2.1, 6.01, 25.71], [4.2, 5.71, 27.52], [0.0, 9.04, 27.39], [0.0, 12.06, 6.96], [0.0, 14.77, 6.67], [2.11, 14.93, 8.55], [2.1, 11.82, 8.8], [0.0, 12.08, 11.08], [4.2, 14.81, 11.0], [2.1, 14.86, 13.03], [2.1, 11.89, 13.03], [0.0, 11.89, 15.13], [0.0, 14.86, 15.13], [2.1, 14.86, 17.24], [2.1, 11.89, 17.24], [0.0, 11.89, 19.34], [0.0, 14.86, 19.34], [2.1, 14.86, 21.44], [2.1, 11.89, 21.44], [4.2, 11.77, 23.38], [-0.0, 14.9, 23.58], [2.1, 14.82, 25.98], [2.1, 12.0, 25.73], [4.2, 11.73, 27.57], [4.2, 14.94, 27.92], [4.19, 15.54, 54.76], [4.2, 0.47, 54.78], [2.1, 1.77, 54.16], [2.09, 14.24, 54.14], [4.19, 12.24, 52.93], [4.19, 3.76, 52.94], [2.09, 15.52, 51.72], [2.1, 0.5, 51.73], [2.09, 5.48, 51.81], [2.09, 10.52, 51.82], [4.2, 9.39, 50.72], [4.19, 6.61, 50.71], [4.2, 1.61, 50.62], [4.19, 14.4, 50.61], [2.09, 12.38, 49.44], [2.09, 3.61, 49.44], [4.19, 15.54, 48.23], [4.2, 0.46, 48.23], [4.19, 5.47, 48.26], [4.2, 10.52, 48.26], [2.1, 9.38, 47.1], [2.09, 6.62, 47.09], [2.1, 1.61, 47.07], [2.09, 14.39, 47.07], [4.2, 12.46, 45.9], [4.2, 3.54, 45.9], [2.09, 15.54, 44.7], [2.1, 0.46, 44.7], [2.09, 5.47, 44.73], [2.1, 10.52, 44.73], [-0.0, 9.38, 43.57], [4.19, 6.62, 43.56], [4.2, 1.61, 43.54], [4.19, 14.39, 43.53], [2.1, 12.46, 42.36], [2.09, 3.54, 42.37], [4.19, 15.54, 41.17], [4.2, 0.46, 41.17], [4.19, 5.47, 41.19], [4.2, 10.52, 41.2], [2.1, 9.38, 40.03], [2.09, 6.62, 40.03], [2.1, 1.61, 40.0], [2.09, 14.39, 40.0], [4.2, 12.46, 38.83], [4.2, 3.54, 38.83], [2.09, 15.54, 37.63], [2.1, 0.46, 37.63], [2.09, 5.47, 37.66], [2.1, 10.52, 37.66], [-0.0, 9.38, 36.5], [4.19, 6.62, 36.49], [4.2, 1.61, 36.47], [4.19, 14.39, 36.47], [2.09, 12.52, 35.23], [2.1, 3.47, 35.23], [4.2, 15.49, 34.03], [4.2, 0.48, 34.05], [4.2, 5.45, 34.14], [4.2, 10.56, 34.14], [2.1, 9.43, 33.1], [2.09, 6.59, 33.08], [2.1, 1.5, 32.9], [2.09, 14.46, 32.88], [4.2, 12.88, 31.48], [4.2, 3.11, 31.55], [2.09, 5.23, 30.78], [2.1, 10.71, 30.71], [4.2, 9.29, 30.32], [4.2, 6.56, 30.21]], "largest_force_eV_per_A": 0.031}, "notes_on_the_results": {"warnings": ["Alone, the slab of SrIn₂P₂ has states deep in its gap, as a face that isn't fully reconstructed does. Its bare levels, the dipole and the work may therefore be far from a real surface's, and so may the line-up where the crystals hardly bond.", "In r²SCAN's narrower gaps the two crystals' bands overlap, so charge that passes between them may make the offsets too small."]}, "run_times": ["structure search with the learned potential PET-MAD and D3 (136 atoms): 195 s on 16 vCPUs (AMD EPYC).", "r²SCAN+rVV10 potentials and edges of a bulk crystal in our DFT code, 2 runs (2 to 10 atoms): 3 to 7 s each on 16 vCPUs (AMD EPYC, Intel Xeon).", "HSE06 band edges of a bulk crystal in our DFT code, 2 runs (2 to 10 atoms): 5 to 7 s each on 16 vCPUs (AMD EPYC).", "r²SCAN+rVV10 relaxation of a slab in our DFT code, 3 runs (66 to 136 atoms): 99 to 922 s each on 16 vCPUs (AMD EPYC, Intel Xeon).", "r²SCAN+rVV10 single point of a slab in our DFT code, 3 runs (66 to 136 atoms): 69 to 394 s each on 16 vCPUs (AMD EPYC, Intel Xeon)."]}